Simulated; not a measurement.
{"material": "Pm-3n V₃Ge(100) on Fm-3m CdO(100)", "family": "metals on semiconductors and insulators", "design": {"substrate": "CdO", "film": "V3Ge", "fit": 1}, "method": "One abrupt interface between two stoichiometric slabs in vacuum, at 0 K, with the film strained to the substrate. Indices are on the axes of each space group's standard setting. Each crystal was relaxed beforehand in r²SCAN+rVV10 in VASP. The learned potential PET-MAD ranked its faces and endings, and with D3 chose the arrangement, and but for magnetic metals and some other magnets set the film's thinning and inner displacements and each slab's far face, which DFT holds as they are. r²SCAN+rVV10 in our DFT code (PAW, 480 eV, dipole correction) relaxed up to 6 Å on each side of the interface, and the same atoms of each slab alone, for up to three pairs of endings. The values are those of the pair with the highest work of separation less the cost of its two cuts, which is the potential's less what the bare slabs gain in DFT. Band edges are those of the unstrained bulk crystals in HSE06, plus any spin–orbit shift from r²SCAN in VASP, lined up by the atoms' potentials in each slab's middle, and followed to the interface along any field there.", "check_against_measurements": {"summary": "The barriers were compared with published measurements on 249 pairs, whatever face was measured and with a pair's two barriers related by its measured gap, and were 0.45 eV off for electrons and 0.53 for holes (root mean square), with the largest misses on wide gaps. Their differences between two substrates under one metal beat predicting none, though for electrons only narrowly without the gaps of over 5 eV, but those between two metals on one substrate didn't: they were 0.44 eV off against 0.38, though 70% of those measured at 0.2 eV or more had the right sign. The works were compared with those of 62 pairs, mostly from liquid drops on ceramics or glass and then raised by 28% (the median by which the solid metals' calculated surface energies exceed their liquids' measured surface tensions), and were 0.76 J/m² too high on average, most of all on nitrides, SiC and diamond, and their differences were worse than predicting none (1.04 against 0.54 J/m²). The dipole is unchecked. Where two metals' barriers were calculated to differ by 0.65 eV or more, the measured difference was typically a third of that, so a ranking of metals is the calculation's, and may not hold in real contacts. The 25 electron barriers that were calculated at 0.6 eV or less, with 1.5 eV or more for holes, were 0.5 eV too low on average. About a fifth of the library was added after this comparison: most of its magnets, ordered alloys and semimetals, every crystal of over 24 atoms, and those with Pr, Nd or a noble gas. Eleven electron barriers with those metals, seven of them Cr's, were then 0.77 eV off, or 0.43 without Cr on BN, which was 2.2 eV too low. Three more were stopped unfinished.", "properties": {"electron barrier": {"bar": "missed, with an error in a change of substrate of 0.63 eV, against a bar of 0.40 and 1.31 for predicting no change", "least_change_taken_as_resolved": "0.65 eV"}, "hole barrier": {"bar": "missed, with an error in a change of substrate of 0.80 eV, against a bar of 0.40 and 1.71 for predicting no change", "least_change_taken_as_resolved": "0.8 eV"}}, "failed": {"a barrier's change between two metals on one substrate": "an error of 0.44 eV, against a bar of 0.40 and 0.38 for predicting no change", "work of separation": "an error in a change of 1.04 J/m², against a bar of 0.45 and 0.54 for predicting no change"}}, "known_limit": "Against measurements of liquid metals on crystals with a gap, this method's works of separation did worse than predicting no change. They are those of ideal, clean faces, and can be many times the measured ones, above all on diamond, SiC and nitrides. Our DFT code often warns that a k-mesh, which is shifted off Γ, lacks the crystal's symmetry. For 107 bulk crystals with that warning, the HSE06 gaps were within 0.1 eV of VASP's. Its effect on the slabs is untested.", "warnings": ["V₃Ge is taken to have no magnetic order, and so has no spin here, whether or not r²SCAN would give it a moment.", "Nothing tests how far the two crystals would react in time, or whether this interface could be grown. Other faces, endings or oxygen contents can give very different values."], "caution": "Some of these results are doubtful; see the notes after them.", "substrate": {"formula": "CdO", "space_group": "Fm-3m", "lattice_lengths_A": [4.706, 4.706, 4.706], "face": "(100)", "cells_in_the_ending": 1, "outer_planes_before_relaxing": "CdO, CdO at 2.4 Å", "on_the_relaxed_bare_face": "each element's outermost atom lies at a depth of 0.0 Å for O and 0.0 Å for Cd", "hse06_gap_eV": 0.88, "r2scan_rvv10_gap_without_spin_orbit_coupling_eV": 0.06, "spin_orbit_coupling_included": true, "bare_ionisation_energy_eV": 5.72, "bare_electron_affinity_eV": 4.84}, "film": {"formula": "V3Ge", "space_group": "Pm-3n", "lattice_lengths_A": [4.73, 4.73, 4.73], "face": "(100)", "cells_in_the_ending": 1, "outer_planes_before_relaxing": "V, V₂Ge at 1.2 Å, V at 2.4 Å", "on_the_relaxed_bare_face": "each element's outermost atom lies at a depth of 0.0 Å for V and 1.0 Å for Ge", "note": "The lattice lengths are the unstrained crystal's, and the bare levels the strained film's.", "bare_work_function_eV": 3.74}, "fit": "1 cell of V₃Ge(100) on 2 of CdO(100), with [001] along [001], in 22.1 Å² and 60 atoms; the film is strained by −0.5% and −0.5% in the plane and +0.5% along its normal", "values": {"electron_barrier_eV": -1.58, "hole_barrier_eV": 2.46, "work_of_separation_J_per_m2": 2.8, "shortest_distance_across_A": 1.84, "interface_dipole_eV": 0.48}, "standard_errors": {"electron_barrier_eV": 1.58, "hole_barrier_eV": 1.58, "interface_dipole_eV": 1.58}, "definitions": {"electron_barrier_eV": "The substrate's conduction edge less the Fermi level.", "hole_barrier_eV": "The Fermi level less the substrate's valence edge.", "work_of_separation_J_per_m2": "The energy to part the interface into two relaxed slabs, with the film still strained.", "shortest_distance_across_A": "The shortest distance between an atom of the substrate and one of the film.", "interface_dipole_eV": "How far joining raises the film's levels against the substrate's, from where a common vacuum level puts them.", "standard_errors": "Rough allowances for tied endings, a field in a slab, charge in r²SCAN's bands or a semimetal's gap on the k-mesh. They aren't statistical, and leave out the method's own error."}, "search": ["the learned potential PET-MAD, with D3's dispersion, relaxed 32 placings of 2 pairs of endings, and has a work of separation of 2.89 J/m² for this one", "CdO ends, before relaxing and in one cell of its face, in CdO, CdO at 2.4 Å", "V₃Ge ends, before relaxing and in one cell of its face, in V, V₂Ge at 1.2 Å, V at 2.4 Å"], "other_endings": ["in the same DFT with V₃Ge ending in V₂Ge, V at 1.2 Å, V₂Ge at 2.4 Å, which ranks 0.26 J/m² behind: electron barrier −1.02 eV, hole barrier 1.90 eV, dipole +0.37 eV and work of separation 2.52 J/m², with a bare work function of 4.19 eV for V₃Ge and V–O nearest across (its joined cell's furthest atom, of O, moved 1.71 Å; less sure, for charge in r²SCAN's own bands, a negative barrier, a rearranged joined cell and the start of a reaction or of mixing)"], "bonding": "shortest distance across 1.84 Å (V–O, the film's atom first); contacts within 1.17 times their covalent radii and 0.7 Å of both atoms' shortest: V–O 13.5 per nm² at 1.84–1.99 Å, Ge–Cd 4.5 per nm² at 2.85 Å", "structure": {"cell_A": [[3.327, 3.327, 0.0], [-3.327, 3.327, 0.0], [0.0, 0.0, 48.0]], "symbols": "Cd O Cd O Cd O Cd O Cd O Cd O Cd O Cd O Cd O Cd O Cd O Cd O Cd O Cd O Cd O Cd O Cd O Cd O Cd O Cd O V V Ge V V V Ge V V V Ge V V V Ge V V V Ge V", "substrate_atoms": 40, "positions_from_the_learned_potential_A": [[-1.66, 4.99, 7.33], [-0.0, 6.65, 7.33], [3.32, 3.33, 9.66], [1.66, 1.66, 9.67], [1.66, 1.66, 12.0], [0.0, 0.0, 12.0], [0.0, 0.0, 14.35], [1.66, 1.66, 14.35], [1.66, 1.66, 16.7], [0.0, 0.0, 16.7], [0.0, 0.0, 19.06], [1.66, 1.66, 19.06], [1.66, 1.66, 21.41], [0.0, 0.0, 21.41], [0.0, 0.0, 23.76], [1.66, 1.66, 23.76], [-1.66, 4.99, 26.02], [-3.33, 3.33, 26.28], [-3.32, 3.32, 28.5], [-1.67, 4.99, 28.34], [1.66, 4.99, 7.33], [-0.0, 3.33, 7.33], [-0.0, 3.33, 9.66], [1.66, 4.99, 9.67], [1.66, 4.99, 12.0], [0.0, 3.33, 12.0], [0.0, 3.33, 14.35], [1.66, 4.99, 14.35], [1.66, 4.99, 16.7], [0.0, 3.33, 16.7], [0.0, 3.33, 19.06], [1.66, 4.99, 19.06], [1.66, 4.99, 21.41], [0.0, 3.33, 21.41], [0.0, 3.33, 23.76], [1.66, 4.99, 23.76], [-1.66, 1.66, 26.05], [0.0, 3.33, 26.29], [0.01, 3.33, 28.52], [-1.65, 1.65, 29.48], [0.73, 5.9, 40.61], [2.6, 4.03, 40.6], [-0.0, 3.31, 40.67], [-1.66, 4.97, 39.62], [-0.83, 2.47, 38.33], [0.84, 4.14, 38.34], [0.0, 6.63, 38.27], [-1.66, 4.97, 37.17], [0.84, 5.8, 35.97], [2.51, 4.13, 35.97], [0.01, 3.31, 35.98], [-1.66, 4.97, 34.8], [-0.83, 2.47, 33.64], [0.84, 4.15, 33.64], [0.0, 6.63, 33.58], [-1.66, 4.97, 32.46], [0.83, 5.81, 31.13], [2.51, 4.14, 31.13], [0.0, 3.31, 31.37], [-1.65, 4.98, 30.19]], "relaxed_positions_A": [[-1.66, 4.99, 7.33], [-0.0, 6.65, 7.33], [3.32, 3.33, 9.66], [1.66, 1.66, 9.67], [1.66, 1.66, 12.0], [0.0, 0.0, 12.0], [0.0, 0.0, 14.35], [1.66, 1.66, 14.35], [1.66, 1.66, 16.7], [0.0, 0.0, 16.7], [0.0, 0.0, 19.06], [1.66, 1.66, 19.06], [1.66, 1.66, 21.41], [0.0, 0.0, 21.41], [0.0, 0.0, 23.76], [1.66, 1.66, 23.76], [-1.66, 4.99, 26.02], [-3.33, 3.33, 26.28], [-3.32, 3.32, 28.56], [-1.67, 4.99, 28.28], [1.66, 4.99, 7.33], [-0.0, 3.33, 7.33], [-0.0, 3.33, 9.66], [1.66, 4.99, 9.67], [1.66, 4.99, 12.0], [0.0, 3.33, 12.0], [0.0, 3.33, 14.35], [1.66, 4.99, 14.35], [1.66, 4.99, 16.7], [0.0, 3.33, 16.7], [0.0, 3.33, 19.06], [1.66, 4.99, 19.06], [1.66, 4.99, 21.41], [0.0, 3.33, 21.41], [0.0, 3.33, 23.76], [1.66, 4.99, 23.76], [-1.66, 1.66, 26.07], [0.0, 3.33, 26.25], [0.0, 3.33, 28.55], [-1.65, 1.65, 29.58], [0.73, 5.92, 40.63], [2.6, 4.04, 40.63], [-0.0, 3.32, 40.7], [-1.67, 4.99, 39.65], [-0.83, 2.49, 38.36], [0.83, 4.15, 38.36], [0.0, 6.64, 38.3], [-1.66, 4.98, 37.2], [0.83, 5.82, 36.0], [2.5, 4.15, 36.0], [0.0, 3.32, 36.0], [-1.66, 4.98, 34.8], [-0.83, 2.49, 33.65], [0.84, 4.15, 33.65], [0.0, 6.65, 33.61], [-1.66, 4.98, 32.47], [0.82, 5.83, 31.17], [2.51, 4.14, 31.17], [0.0, 3.32, 31.39], [-1.66, 4.98, 30.12]], "largest_force_eV_per_A": 0.064}, "notes_on_the_results": {"warnings": ["r²SCAN all but closes CdO's gap, so its edges are less sure.", "The Fermi level has reached r²SCAN's own conduction band, whose carriers hold it back, so the barriers are less sure. The edges are read just behind the relaxed atoms.", "A negative barrier's size isn't reliable, since the edges were corrected after the charge had settled, and the k-mesh misses the band's extremum. It means that there is little or no barrier, and that the other is about the gap."]}, "run_times": ["structure search with the learned potential PET-MAD and D3 (60 atoms): 144 s on 16 vCPUs (AMD EPYC).", "r²SCAN+rVV10 potentials and edges of a bulk crystal in our DFT code (2 atoms): 6 s on 16 vCPUs (AMD EPYC).", "HSE06 band edges of a bulk crystal in our DFT code (2 atoms): 5 s on 16 vCPUs (AMD EPYC).", "r²SCAN+rVV10 relaxation of a slab in our DFT code, 5 runs (20 to 60 atoms): 43 to 380 s each on 16 vCPUs (AMD EPYC, Intel Xeon).", "r²SCAN+rVV10 single point of a slab in our DFT code, 5 runs (20 to 60 atoms): 21 to 229 s each on 16 vCPUs (AMD EPYC, Intel Xeon)."]}